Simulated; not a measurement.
{"material": "F-43m CdS(100) on P4/nmm CaHCl(001)", "family": "junctions of semiconductors and insulators", "design": {"substrate": "CaHCl", "film": "CdS F-43m", "fit": 1}, "method": "One abrupt interface between two stoichiometric slabs in vacuum, at 0 K, with the film strained to the substrate. Indices are on the axes of each space group's standard setting. Each crystal was relaxed beforehand in r²SCAN+rVV10 in VASP. The learned potential PET-MAD ranked its faces and endings, and with D3 chose the arrangement, and but for magnetic metals and some other magnets set the film's thinning and inner displacements and each slab's far face, which DFT holds as they are. r²SCAN+rVV10 in our DFT code (PAW, 480 eV, dipole correction) relaxed up to 6 Å on each side of the interface, and the same atoms of each slab alone, for up to three pairs of endings. The values are those of the pair with the highest work of separation less the cost of its two cuts, which is the potential's less what the bare slabs gain in DFT. Band edges are those of the unstrained bulk crystals in HSE06, plus any spin–orbit shift from r²SCAN in VASP, lined up by the atoms' potentials in each slab's middle, and followed to the interface along any field there.", "check_against_measurements": {"summary": "The valence offsets were compared with published measurements on 103 pairs, whatever face was measured, and the conduction offsets on 40, many of them derived from measured gaps. They were 0.91 and 0.93 eV off (root mean square). Half of the valence offsets were within 0.38 eV, but 19 missed by over 1 eV, and the worst by 3.9 eV. Sorted afterwards, those with a face that is said to be made neutral by a partly filled plane, or with a warning of a field, did no better than predicting no change, and those with a gap of over 6 eV were about 1.2 eV off. The work and the dipole are unchecked. About a fifth of the library was added after this comparison: most of its magnets, ordered alloys and semimetals, every crystal of over 24 atoms, and those with Pr, Nd or a noble gas.", "properties": {"valence offset": {"bar": "missed, with a mean error in a change of 0.92 eV, against a bar of 0.35 and 1.76 for predicting no change", "least_change_taken_as_resolved": "0.95 eV"}, "conduction offset": {"bar": "missed, with a mean error in a change of 0.70 eV, against a bar of 0.35 and 1.42 for predicting no change", "least_change_taken_as_resolved": "0.95 eV"}}}, "known_limit": "Our DFT code often warns that a k-mesh, which is shifted off Γ, lacks the crystal's symmetry. For 107 bulk crystals with that warning, the HSE06 gaps were within 0.1 eV of VASP's. Its effect on the slabs is untested.", "warnings": ["Nothing tests how far the two crystals would react in time, or whether this interface could be grown. Other faces, endings or oxygen contents can give very different values."], "caution": "Some of these results are doubtful; see the notes after them.", "substrate": {"formula": "CaHCl", "space_group": "P4/nmm", "lattice_lengths_A": [3.808, 3.808, 6.808], "face": "(001)", "cells_in_the_ending": 1, "outer_planes_before_relaxing": "Cl, Ca at 1.1 Å, H₂ at 2.4 Å", "on_the_relaxed_bare_face": "each element's outermost atom lies at a depth of 0.0 Å for Cl, 1.1 Å for Ca and 2.5 Å for H", "hse06_gap_eV": 4.92, "r2scan_rvv10_gap_without_spin_orbit_coupling_eV": 4.17, "spin_orbit_coupling_included": false, "bare_ionisation_energy_eV": 7.1, "bare_electron_affinity_eV": 2.18}, "film": {"formula": "CdS", "space_group": "F-43m", "lattice_lengths_A": [5.862, 5.862, 5.862], "face": "(100)", "cells_in_the_ending": 2, "outer_planes_before_relaxing": "Cd, S₂ at 1.5 Å, Cd₂ at 2.9 Å", "on_the_relaxed_bare_face": "each element's outermost atom lies at a depth of 0.0 Å for Cd and 0.2 Å for S", "note": "The lattice lengths are the unstrained crystal's, and the bare levels the strained film's.", "hse06_gap_eV": 2.11, "r2scan_rvv10_gap_without_spin_orbit_coupling_eV": 1.5, "spin_orbit_coupling_included": true, "bare_ionisation_energy_eV": 6.29, "bare_electron_affinity_eV": 4.18}, "fit": "4 cells of CdS(100) on 5 of CaHCl(001), with [01-1] along [120], in 72.5 Å² and 154 atoms; the film is strained by +2.7% and +2.7% in the plane and −4.5% along its normal", "values": {"valence_offset_eV": 1.05, "conduction_offset_eV": -1.76, "work_of_separation_J_per_m2": 0.21, "shortest_distance_across_A": 2.97, "interface_dipole_eV": 0.24, "alignment": "straddling (type I), with the lower conduction edge in CdS and the higher valence edge in CdS"}, "standard_errors": {}, "definitions": {"valence_offset_eV": "The film's valence edge less the substrate's.", "conduction_offset_eV": "The film's conduction edge less the substrate's.", "work_of_separation_J_per_m2": "The energy to part the interface into two relaxed slabs, with the film still strained.", "shortest_distance_across_A": "The shortest distance between an atom of the substrate and one of the film.", "interface_dipole_eV": "How far joining raises the film's levels against the substrate's, from where a common vacuum level puts them."}, "search": ["the learned potential PET-MAD, with D3's dispersion, relaxed 32 placings of 2 pairs of endings, and has a work of separation of 0.25 J/m² for this one", "CaHCl ends, before relaxing and in one cell of its face, in Cl, Ca at 1.1 Å, H₂ at 2.4 Å", "CdS(100) is made neutral by a partly filled outer plane, and ends, before relaxing and in 2 cells of its face, in Cd, S₂ at 1.5 Å, Cd₂ at 2.9 Å"], "other_endings": ["in the same DFT with CdS ending in S, Cd₂ at 1.5 Å, S₂ at 2.9 Å, which ranks 0.31 J/m² behind: valence offset +0.12 eV, conduction offset −2.69 eV, dipole +0.83 eV and work of separation 0.20 J/m², with a bare ionisation energy of 7.81 eV for CdS and S–Ca nearest across (its joined cell's furthest atom, of S, moved 1.31 Å; less sure, for a rearranged joined cell)"], "bonding": "shortest distance across 2.97 Å (Cd–Cl, the film's atom first); contacts within 1.17 times their covalent radii and 0.7 Å of both atoms' shortest: none", "structure": {"cell_A": [[3.808, 7.615, 0.0], [-7.615, 3.808, 0.0], [0.0, 0.0, 56.0]], "symbols": "Cl Ca H H Ca Cl Cl Ca H H Ca Cl Cl Ca H H Ca Cl Cl Ca H H Ca Cl Cl Ca H H Ca Cl Cl Ca H H Ca Cl Cl Ca H H Ca Cl Cl Ca H H Ca Cl Cl Ca H H Ca Cl Cl Ca H H Ca Cl Cl Ca H H Ca Cl Cl Ca H H Ca Cl Cl Ca H H Ca Cl Cl Ca H H Ca Cl Cl Ca H H Ca Cl Cd S S Cd Cd S S Cd Cd S S Cd Cd S S Cd Cd S S Cd Cd S S Cd Cd S S Cd Cd S S Cd Cd S S Cd Cd S S Cd Cd S S Cd Cd S S Cd Cd S S Cd Cd S S Cd Cd S S Cd Cd S S Cd", "substrate_atoms": 90, "positions_from_the_learned_potential_A": [[-1.9, 3.81, 7.32], [-3.81, 5.71, 8.46], [-3.81, 3.81, 9.77], [-1.91, 5.71, 9.77], [-1.91, 3.81, 11.08], [-3.81, 5.71, 12.14], [-1.9, 3.81, 14.19], [-3.81, 5.71, 15.25], [-3.81, 3.81, 16.57], [-1.9, 5.71, 16.57], [-1.9, 3.81, 17.89], [-3.81, 5.71, 18.95], [-1.9, 3.81, 21.0], [-3.82, 5.71, 22.07], [-3.83, 3.82, 23.4], [-1.92, 5.7, 23.37], [-1.92, 3.82, 24.71], [-3.79, 5.74, 25.87], [-1.9, 7.62, 7.32], [-3.81, 9.52, 8.46], [-3.81, 7.62, 9.77], [-1.91, 9.52, 9.77], [-1.91, 7.62, 11.08], [-3.81, 9.52, 12.14], [-1.9, 7.62, 14.19], [-3.81, 9.52, 15.25], [-3.81, 7.62, 16.57], [-1.9, 9.52, 16.57], [-1.9, 7.62, 17.89], [-3.81, 9.52, 18.95], [-1.9, 7.62, 21.0], [-3.8, 9.52, 22.08], [-3.81, 7.61, 23.38], [-1.91, 9.53, 23.36], [-1.89, 7.61, 24.67], [-3.77, 9.55, 25.75], [-5.71, 3.81, 7.32], [0.0, 1.91, 8.46], [-0.0, 0.0, 9.77], [-5.71, 5.71, 9.77], [-5.71, 3.81, 11.08], [0.0, 1.9, 12.14], [-5.71, 3.81, 14.19], [0.0, 1.9, 15.25], [0.0, 0.0, 16.57], [-5.71, 5.71, 16.57], [-5.71, 3.81, 17.89], [0.0, 1.9, 18.95], [-5.71, 3.81, 21.0], [0.01, 1.91, 22.08], [-7.6, 3.82, 23.38], [-5.71, 5.72, 23.42], [-5.71, 3.81, 24.77], [-0.08, 1.94, 25.76], [1.91, 3.81, 7.32], [0.0, 5.71, 8.46], [-0.0, 3.81, 9.77], [1.9, 5.71, 9.77], [1.9, 3.81, 11.08], [-0.0, 5.71, 12.14], [1.9, 3.81, 14.19], [-0.0, 5.71, 15.25], [0.0, 3.81, 16.57], [1.9, 5.71, 16.57], [1.9, 3.81, 17.89], [-0.0, 5.71, 18.95], [1.9, 3.81, 21.0], [-0.0, 5.7, 22.07], [0.0, 3.8, 23.37], [1.92, 5.7, 23.35], [-5.69, 7.64, 24.74], [0.04, 5.68, 25.69], [1.91, 7.62, 7.32], [-3.81, 1.91, 8.46], [-0.0, 7.62, 9.77], [-1.91, 1.91, 9.77], [1.9, 7.62, 11.08], [0.0, 9.52, 12.14], [1.9, 7.62, 14.19], [0.0, 9.52, 15.25], [0.0, 7.62, 16.57], [-1.9, 1.9, 16.57], [1.9, 7.62, 17.89], [0.0, 9.52, 18.95], [1.9, 7.62, 21.0], [-3.82, 1.92, 22.07], [-0.0, 7.6, 23.33], [-1.92, 1.91, 23.35], [1.89, 7.61, 24.62], [-0.03, 9.45, 25.72], [-4.73, 3.68, 48.68], [-3.7, 5.77, 48.52], [-1.97, 9.21, 48.53], [-5.7, 6.53, 47.1], [-3.79, 10.33, 47.1], [-4.75, 8.43, 45.68], [-0.92, 6.52, 45.68], [0.97, 5.57, 44.29], [-2.84, 7.47, 44.29], [-3.79, 5.57, 42.89], [-1.89, 9.38, 42.89], [0.02, 8.42, 41.49], [-3.79, 10.33, 41.49], [-4.74, 8.42, 40.09], [-0.93, 6.52, 40.09], [-4.74, 3.66, 38.69], [-2.84, 7.47, 38.69], [-3.79, 5.57, 37.29], [-1.89, 9.38, 37.29], [-5.69, 6.52, 35.89], [-3.79, 10.33, 35.89], [-4.74, 8.42, 34.49], [-0.93, 6.52, 34.49], [-4.74, 3.66, 33.09], [-2.84, 7.47, 33.09], [-3.74, 5.56, 31.71], [-1.93, 9.38, 31.7], [0.02, 8.56, 30.27], [-3.89, 10.25, 30.27], [-5.08, 8.42, 28.85], [-0.8, 6.58, 28.87], [-2.95, 7.46, 28.76], [0.98, 5.58, 48.68], [2.01, 7.67, 48.52], [-0.07, 3.5, 48.53], [0.01, 8.43, 47.1], [-1.89, 4.62, 47.1], [-2.85, 2.72, 45.68], [-6.63, 4.61, 45.68], [-4.74, 3.66, 44.29], [-0.93, 1.76, 44.29], [1.92, 7.47, 42.89], [0.02, 3.66, 42.89], [-5.69, 6.52, 41.49], [-1.89, 4.62, 41.49], [-2.84, 2.71, 40.09], [-6.65, 4.62, 40.09], [0.97, 5.57, 38.69], [-0.93, 1.76, 38.69], [1.92, 7.47, 37.29], [0.02, 3.66, 37.29], [0.02, 8.42, 35.89], [-1.89, 4.62, 35.89], [-2.84, 2.71, 34.49], [-6.65, 4.62, 34.49], [0.97, 5.57, 33.09], [-0.93, 1.76, 33.09], [1.89, 7.51, 31.68], [0.06, 3.63, 31.71], [-5.69, 6.38, 30.3], [-1.78, 4.69, 30.3], [-2.86, 2.88, 28.85], [-6.41, 4.36, 28.85], [-0.82, 1.73, 28.73]], "relaxed_positions_A": [[-1.9, 3.81, 7.32], [-3.81, 5.71, 8.46], [-3.81, 3.81, 9.77], [-1.91, 5.71, 9.77], [-1.91, 3.81, 11.08], [-3.81, 5.71, 12.14], [-1.9, 3.81, 14.19], [-3.81, 5.71, 15.25], [-3.81, 3.81, 16.57], [-1.9, 5.71, 16.57], [-1.9, 3.81, 17.89], [-3.81, 5.71, 18.95], [-1.9, 3.81, 21.0], [-3.82, 5.71, 22.05], [-3.82, 3.83, 23.38], [-1.92, 5.71, 23.35], [-1.92, 3.82, 24.67], [-3.77, 5.77, 25.89], [-1.9, 7.62, 7.32], [-3.81, 9.52, 8.46], [-3.81, 7.62, 9.77], [-1.91, 9.52, 9.77], [-1.91, 7.62, 11.08], [-3.81, 9.52, 12.14], [-1.9, 7.62, 14.19], [-3.81, 9.52, 15.25], [-3.81, 7.62, 16.57], [-1.9, 9.52, 16.57], [-1.9, 7.62, 17.89], [-3.81, 9.52, 18.95], [-1.9, 7.62, 21.0], [-3.8, 9.52, 22.05], [-3.81, 7.61, 23.36], [-1.9, 9.53, 23.34], [-1.89, 7.61, 24.63], [-3.76, 9.54, 25.77], [-5.71, 3.81, 7.32], [0.0, 1.91, 8.46], [-0.0, 0.0, 9.77], [-5.71, 5.71, 9.77], [-5.71, 3.81, 11.08], [0.0, 1.9, 12.14], [-5.71, 3.81, 14.19], [0.0, 1.9, 15.25], [0.0, 0.0, 16.57], [-5.71, 5.71, 16.57], [-5.71, 3.81, 17.89], [0.0, 1.9, 18.95], [-5.71, 3.81, 21.0], [0.0, 1.91, 22.06], [-7.6, 3.82, 23.37], [-5.71, 5.71, 23.41], [-5.7, 3.8, 24.72], [-0.08, 1.94, 25.8], [1.91, 3.81, 7.32], [0.0, 5.71, 8.46], [-0.0, 3.81, 9.77], [1.9, 5.71, 9.77], [1.9, 3.81, 11.08], [0.0, 5.71, 12.14], [1.9, 3.81, 14.19], [0.0, 5.71, 15.25], [0.0, 3.81, 16.57], [1.9, 5.71, 16.57], [1.9, 3.81, 17.89], [0.0, 5.71, 18.95], [1.9, 3.81, 21.0], [0.0, 5.7, 22.06], [0.0, 3.79, 23.35], [1.93, 5.7, 23.34], [-5.69, 7.64, 24.69], [0.03, 5.69, 25.69], [1.91, 7.62, 7.32], [-3.81, 1.91, 8.46], [-0.0, 7.62, 9.77], [-1.91, 1.91, 9.77], [1.9, 7.62, 11.08], [0.0, 9.52, 12.14], [1.9, 7.62, 14.19], [0.0, 9.52, 15.25], [0.0, 7.62, 16.57], [-1.9, 1.9, 16.57], [1.9, 7.62, 17.89], [0.0, 9.52, 18.95], [1.9, 7.62, 21.0], [-3.81, 1.91, 22.06], [0.0, 7.61, 23.32], [-1.9, 1.91, 23.35], [1.89, 7.6, 24.62], [-0.02, 9.46, 25.73], [-4.74, 3.67, 48.76], [-3.7, 5.76, 48.6], [-1.98, 9.2, 48.61], [-5.7, 6.52, 47.18], [-3.79, 10.32, 47.18], [-4.76, 8.43, 45.75], [-0.93, 6.51, 45.75], [0.97, 5.56, 44.37], [-2.84, 7.46, 44.37], [-3.79, 5.56, 42.97], [-1.89, 9.37, 42.97], [0.01, 8.42, 41.57], [-3.79, 10.32, 41.57], [-4.75, 8.42, 40.17], [-0.94, 6.51, 40.17], [-4.75, 3.66, 38.77], [-2.84, 7.46, 38.77], [-3.79, 5.56, 37.37], [-1.89, 9.37, 37.37], [-5.7, 6.51, 35.97], [-3.79, 10.32, 35.97], [-4.75, 8.42, 34.57], [-0.94, 6.51, 34.57], [-4.75, 3.66, 33.17], [-2.84, 7.46, 33.17], [-3.75, 5.55, 31.78], [-1.92, 9.37, 31.77], [0.01, 8.53, 30.33], [-3.87, 10.26, 30.36], [-5.07, 8.44, 28.94], [-0.81, 6.55, 28.92], [-2.97, 7.43, 28.68], [0.97, 5.57, 48.76], [2.01, 7.66, 48.6], [-0.07, 3.49, 48.61], [0.01, 8.42, 47.18], [-1.89, 4.61, 47.18], [-2.85, 2.71, 45.75], [-6.64, 4.61, 45.75], [-4.75, 3.66, 44.37], [-0.94, 1.75, 44.37], [1.92, 7.46, 42.97], [0.01, 3.66, 42.97], [-5.7, 6.51, 41.57], [-1.89, 4.61, 41.57], [-2.84, 2.7, 40.17], [-6.65, 4.61, 40.17], [0.97, 5.56, 38.77], [-0.94, 1.75, 38.77], [1.92, 7.46, 37.37], [0.01, 3.66, 37.37], [0.01, 8.42, 35.97], [-1.89, 4.61, 35.97], [-2.84, 2.7, 34.57], [-6.65, 4.61, 34.57], [0.97, 5.56, 33.17], [-0.94, 1.75, 33.17], [1.89, 7.49, 31.76], [0.03, 3.63, 31.78], [-5.7, 6.41, 30.39], [-1.81, 4.67, 30.37], [-2.89, 2.86, 28.91], [-6.41, 4.39, 28.95], [-0.82, 1.76, 28.67]], "largest_force_eV_per_A": 0.061}, "notes_on_the_results": {"warnings": ["CdS's bare levels, and so the dipole, are those of its partly filled plane, and may be far from a real surface's. So may the line-up, where the crystals hardly bond.", "Alone, the slab of CdS has rearranged, moving an atom of Cd by 1.2 Å, much as in the joined cell. Its bare levels are that slab's, and the work is measured against it."]}, "run_times": ["structure search with the learned potential PET-MAD and D3 (154 atoms): 239 s on 16 vCPUs (AMD EPYC).", "r²SCAN+rVV10 potentials and edges of a bulk crystal in our DFT code, 2 runs (2 to 6 atoms): 4 to 13 s each on 16 vCPUs (AMD EPYC, Intel Xeon).", "HSE06 band edges of a bulk crystal in our DFT code, 2 runs (2 to 6 atoms): 6 to 7 s each on 16 vCPUs (AMD EPYC, Intel Xeon).", "r²SCAN+rVV10 relaxation of a slab in our DFT code, 5 runs (64 to 154 atoms): 29 to 426 s each on 16 vCPUs (AMD EPYC, Intel Xeon).", "r²SCAN+rVV10 single point of a slab in our DFT code, 5 runs (64 to 154 atoms): 70 to 290 s each on 16 vCPUs (AMD EPYC, Intel Xeon)."]}